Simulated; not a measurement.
{"material": "F-43m AlP(110) on I4₁/a BaWO₄(001)", "family": "junctions of semiconductors and insulators", "design": {"substrate": "BaWO4", "film": "AlP", "fit": 1}, "method": "One abrupt interface between two stoichiometric slabs in vacuum, at 0 K, with the film strained to the substrate. Indices are on the axes of each space group's standard setting. Each crystal was relaxed beforehand in r²SCAN+rVV10 in VASP. The learned potential PET-MAD ranked its faces and endings, and with D3 chose the arrangement, and but for magnetic metals and some other magnets set the film's thinning and inner displacements and each slab's far face, which DFT holds as they are. r²SCAN+rVV10 in our DFT code (PAW, 480 eV, dipole correction) relaxed up to 6 Å on each side of the interface, and the same atoms of each slab alone, for up to three pairs of endings. The values are those of the pair with the highest work of separation less the cost of its two cuts, which is the potential's less what the bare slabs gain in DFT. Band edges are those of the unstrained bulk crystals in HSE06, plus any spin–orbit shift from r²SCAN in VASP, lined up by the atoms' potentials in each slab's middle, and followed to the interface along any field there.", "check_against_measurements": {"summary": "The valence offsets were compared with published measurements on 103 pairs, whatever face was measured, and the conduction offsets on 40, many of them derived from measured gaps. They were 0.91 and 0.93 eV off (root mean square). Half of the valence offsets were within 0.38 eV, but 19 missed by over 1 eV, and the worst by 3.9 eV. Sorted afterwards, those with a face that is said to be made neutral by a partly filled plane, or with a warning of a field, did no better than predicting no change, and those with a gap of over 6 eV were about 1.2 eV off. The work and the dipole are unchecked. About a fifth of the library was added after this comparison: most of its magnets, ordered alloys and semimetals, every crystal of over 24 atoms, and those with Pr, Nd or a noble gas.", "properties": {"valence offset": {"bar": "missed, with a mean error in a change of 0.92 eV, against a bar of 0.35 and 1.76 for predicting no change", "least_change_taken_as_resolved": "0.95 eV"}, "conduction offset": {"bar": "missed, with a mean error in a change of 0.70 eV, against a bar of 0.35 and 1.42 for predicting no change", "least_change_taken_as_resolved": "0.95 eV"}}}, "known_limit": "Our DFT code often warns that a k-mesh, which is shifted off Γ, lacks the crystal's symmetry. For 107 bulk crystals with that warning, the HSE06 gaps were within 0.1 eV of VASP's. Its effect on the slabs is untested.", "warnings": ["Nothing tests how far the two crystals would react in time, or whether this interface could be grown. Other faces, endings or oxygen contents can give very different values."], "caution": "Some of these results are doubtful; see the notes after them.", "substrate": {"formula": "BaWO4", "space_group": "I4_1/a", "lattice_lengths_A": [5.609, 5.609, 12.56], "face": "(001)", "cells_in_the_ending": 1, "outer_planes_before_relaxing": "O₂, BaW at 1.0 Å, O₂ at 2.0 Å", "on_the_relaxed_bare_face": "each element's outermost atom lies at a depth of 0.0 Å for O, 0.9 Å for Ba and 1.0 Å for W", "hse06_gap_eV": 6.22, "r2scan_rvv10_gap_without_spin_orbit_coupling_eV": 5.19, "spin_orbit_coupling_included": true, "bare_ionisation_energy_eV": 8.03, "bare_electron_affinity_eV": 1.81}, "film": {"formula": "AlP", "space_group": "F-43m", "lattice_lengths_A": [5.464, 5.464, 5.464], "face": "(110)", "cells_in_the_ending": 1, "outer_planes_before_relaxing": "AlP, AlP at 1.9 Å", "on_the_relaxed_bare_face": "each element's outermost atom lies at a depth of 0.0 Å for P and 0.6 Å for Al", "note": "The lattice lengths are the unstrained crystal's, and the bare levels the strained film's.", "hse06_gap_eV": 2.27, "r2scan_rvv10_gap_without_spin_orbit_coupling_eV": 1.86, "spin_orbit_coupling_included": false, "bare_ionisation_energy_eV": 6.28, "bare_electron_affinity_eV": 4.01}, "fit": "3 cells of AlP(110) on 2 of BaWO₄(001), with [001] along [100], in 62.9 Å² and 132 atoms; the film is strained by +2.7% and −3.2% in the plane and −0.3% along its normal", "values": {"valence_offset_eV": 3.7, "conduction_offset_eV": -0.25, "work_of_separation_J_per_m2": 0.78, "shortest_distance_across_A": 1.83, "interface_dipole_eV": 1.95, "alignment": "straddling (type I), with the lower conduction edge in AlP and the higher valence edge in AlP"}, "standard_errors": {}, "definitions": {"valence_offset_eV": "The film's valence edge less the substrate's.", "conduction_offset_eV": "The film's conduction edge less the substrate's.", "work_of_separation_J_per_m2": "The energy to part the interface into two relaxed slabs, with the film still strained.", "shortest_distance_across_A": "The shortest distance between an atom of the substrate and one of the film.", "interface_dipole_eV": "How far joining raises the film's levels against the substrate's, from where a common vacuum level puts them."}, "search": ["the learned potential PET-MAD, with D3's dispersion, relaxed 32 placings, and has a work of separation of 0.82 J/m² for this one", "BaWO₄ ends, before relaxing and in one cell of its face, in O₂, BaW at 1.0 Å, O₂ at 2.0 Å", "AlP ends, before relaxing and in one cell of its face, in AlP, AlP at 1.9 Å"], "other_endings": [], "bonding": "shortest distance across 1.83 Å (Al–O, the film's atom first); contacts within 1.17 times their covalent radii and 0.7 Å of both atoms' shortest: Al–O 3.2 per nm² at 1.83–1.84 Å, P–Ba 4.8 per nm² at 3.16–3.55 Å, Al–Ba 1.6 per nm² at 3.79 Å", "structure": {"cell_A": [[5.609, 0.0, 0.0], [0.0, 11.218, 0.0], [0.0, 0.0, 51.2]], "symbols": "O O Ba W O O O O Ba W O O O O Ba W O O O O Ba W O O O O Ba W O O O O Ba W O O O O Ba W O O O O Ba W O O O O Ba W O O O O Ba W O O O O Ba W O O O O Ba W O O Al P Al P Al P Al P Al P Al P Al P Al P Al P Al P Al P Al P Al P Al P Al P Al P Al P Al P Al P Al P Al P Al P Al P Al P Al P Al P Al P Al P Al P Al P", "substrate_atoms": 72, "positions_from_the_learned_potential_A": [[1.21, 3.6, 6.89], [4.38, 2.01, 6.89], [2.81, 11.22, 7.81], [5.61, 2.8, 7.89], [4.8, 4.11, 8.84], [0.81, 1.49, 8.83], [3.53, 1.51, 9.96], [2.08, 4.1, 9.96], [0.0, 0.0, 10.95], [2.81, 2.8, 10.95], [1.51, 2.09, 11.95], [4.1, 3.52, 11.95], [4.1, 0.72, 13.09], [1.51, 4.89, 13.09], [0.0, 2.8, 14.09], [2.8, 0.0, 14.09], [2.09, 1.3, 15.09], [3.52, 4.31, 15.09], [0.72, 4.31, 16.23], [4.89, 1.3, 16.23], [2.8, 2.8, 17.23], [0.0, 0.0, 17.23], [4.31, 4.89, 18.23], [1.3, 0.72, 18.23], [1.3, 3.52, 19.37], [4.31, 2.09, 19.37], [2.79, 11.21, 20.35], [5.58, 2.86, 20.35], [4.9, 4.22, 21.28], [0.61, 1.57, 21.41], [3.11, 1.15, 22.9], [2.23, 4.03, 22.86], [0.21, 11.18, 23.48], [3.08, 2.74, 23.74], [2.3, 2.45, 25.34], [4.76, 3.19, 23.94], [1.21, 9.21, 6.89], [4.38, 7.62, 6.89], [2.81, 5.61, 7.81], [5.61, 8.41, 7.89], [4.8, 9.71, 8.84], [0.81, 7.1, 8.83], [3.53, 7.12, 9.96], [2.08, 9.71, 9.96], [0.0, 5.61, 10.95], [2.81, 8.41, 10.95], [1.51, 7.7, 11.95], [4.1, 9.13, 11.95], [4.1, 6.33, 13.09], [1.51, 10.5, 13.09], [0.0, 8.41, 14.09], [2.8, 5.61, 14.09], [2.09, 6.9, 15.09], [3.52, 9.92, 15.09], [0.72, 9.92, 16.23], [4.89, 6.9, 16.23], [2.8, 8.41, 17.23], [0.0, 5.61, 17.23], [4.31, 10.5, 18.23], [1.3, 6.33, 18.23], [1.3, 9.13, 19.37], [4.31, 7.7, 19.37], [2.74, 5.6, 20.36], [5.6, 8.44, 20.35], [4.94, 9.82, 21.26], [0.6, 7.13, 21.41], [2.55, 6.91, 23.93], [2.17, 9.43, 22.54], [0.05, 5.79, 23.75], [2.93, 8.64, 23.93], [2.3, 9.59, 25.35], [4.68, 8.76, 23.77], [3.92, 4.16, 43.68], [2.77, 2.29, 44.31], [1.54, 2.29, 42.3], [0.11, 4.16, 42.2], [4.33, 4.16, 40.27], [2.89, 2.29, 40.31], [1.54, 2.29, 38.37], [0.11, 4.16, 38.37], [4.34, 4.16, 36.44], [2.92, 2.29, 36.44], [1.54, 2.29, 34.52], [0.11, 4.16, 34.52], [4.34, 4.16, 32.59], [2.92, 2.29, 32.59], [1.53, 2.28, 30.65], [0.1, 4.15, 30.68], [4.33, 4.12, 28.72], [2.89, 2.28, 28.72], [1.37, 2.31, 26.89], [0.0, 4.2, 26.78], [3.92, 7.9, 43.68], [2.77, 6.03, 44.31], [1.54, 6.03, 42.3], [0.11, 7.9, 42.2], [4.33, 7.9, 40.27], [2.89, 6.03, 40.31], [1.54, 6.03, 38.37], [0.11, 7.9, 38.37], [4.34, 7.9, 36.44], [2.92, 6.03, 36.44], [1.54, 6.03, 34.52], [0.11, 7.9, 34.52], [4.34, 7.9, 32.59], [2.92, 6.03, 32.59], [1.51, 6.03, 30.72], [0.1, 7.91, 30.68], [4.34, 7.94, 28.71], [2.96, 6.04, 28.85], [1.13, 6.04, 27.45], [5.59, 7.87, 26.74], [3.92, 0.42, 43.68], [2.77, 9.77, 44.31], [1.54, 9.77, 42.3], [0.11, 0.42, 42.2], [4.33, 0.42, 40.27], [2.89, 9.77, 40.31], [1.54, 9.77, 38.37], [0.11, 0.42, 38.37], [4.34, 0.42, 36.44], [2.92, 9.77, 36.44], [1.54, 9.77, 34.52], [0.11, 0.42, 34.52], [4.34, 0.42, 32.59], [2.92, 9.77, 32.59], [1.53, 9.79, 30.66], [0.08, 0.42, 30.65], [4.34, 0.42, 28.65], [2.9, 9.78, 28.73], [1.37, 9.74, 26.92], [0.02, 0.42, 26.7]], "relaxed_positions_A": [[1.21, 3.6, 6.89], [4.38, 2.01, 6.89], [2.81, 11.22, 7.81], [5.61, 2.8, 7.89], [4.8, 4.11, 8.84], [0.81, 1.49, 8.83], [3.53, 1.51, 9.96], [2.08, 4.1, 9.96], [0.0, 0.0, 10.95], [2.81, 2.8, 10.95], [1.51, 2.09, 11.95], [4.1, 3.52, 11.95], [4.1, 0.72, 13.09], [1.51, 4.89, 13.09], [0.0, 2.8, 14.09], [2.8, 0.0, 14.09], [2.09, 1.3, 15.09], [3.52, 4.31, 15.09], [0.72, 4.31, 16.23], [4.89, 1.3, 16.23], [2.8, 2.8, 17.23], [0.0, 0.0, 17.23], [4.31, 4.89, 18.23], [1.3, 0.72, 18.23], [1.3, 3.52, 19.37], [4.31, 2.09, 19.37], [2.78, 11.2, 20.38], [5.58, 2.86, 20.36], [4.89, 4.22, 21.29], [0.61, 1.59, 21.41], [3.14, 1.12, 22.8], [2.23, 3.99, 22.77], [0.23, 11.23, 23.52], [3.07, 2.69, 23.66], [2.24, 2.37, 25.23], [4.74, 3.13, 23.92], [1.21, 9.21, 6.89], [4.38, 7.62, 6.89], [2.81, 5.61, 7.81], [5.61, 8.41, 7.89], [4.8, 9.71, 8.84], [0.81, 7.1, 8.83], [3.53, 7.12, 9.96], [2.08, 9.71, 9.96], [0.0, 5.61, 10.95], [2.81, 8.41, 10.95], [1.51, 7.7, 11.95], [4.1, 9.13, 11.95], [4.1, 6.33, 13.09], [1.51, 10.5, 13.09], [0.0, 8.41, 14.09], [2.8, 5.61, 14.09], [2.09, 6.9, 15.09], [3.52, 9.92, 15.09], [0.72, 9.92, 16.23], [4.89, 6.9, 16.23], [2.8, 8.41, 17.23], [0.0, 5.61, 17.23], [4.31, 10.5, 18.23], [1.3, 6.33, 18.23], [1.3, 9.13, 19.37], [4.31, 7.7, 19.37], [2.72, 5.61, 20.45], [5.6, 8.45, 20.36], [4.93, 9.84, 21.24], [0.56, 7.12, 21.42], [2.58, 6.89, 23.76], [2.15, 9.45, 22.44], [0.03, 5.71, 23.78], [2.9, 8.64, 23.84], [2.22, 9.55, 25.25], [4.64, 8.84, 23.74], [3.89, 4.12, 43.64], [2.74, 2.25, 44.27], [1.51, 2.25, 42.25], [0.08, 4.12, 42.16], [4.29, 4.12, 40.23], [2.86, 2.25, 40.27], [1.5, 2.25, 38.33], [0.08, 4.12, 38.33], [4.31, 4.12, 36.4], [2.88, 2.25, 36.4], [1.5, 2.25, 34.48], [0.08, 4.12, 34.48], [4.31, 4.12, 32.55], [2.88, 2.25, 32.55], [1.51, 2.24, 30.61], [0.07, 4.11, 30.62], [4.31, 4.08, 28.67], [2.86, 2.24, 28.65], [1.35, 2.27, 26.82], [-0.02, 4.16, 26.71], [3.89, 7.86, 43.64], [2.74, 5.99, 44.27], [1.51, 5.99, 42.25], [0.08, 7.86, 42.16], [4.29, 7.86, 40.23], [2.86, 5.99, 40.27], [1.5, 5.99, 38.33], [0.08, 7.86, 38.33], [4.31, 7.86, 36.4], [2.88, 5.99, 36.4], [1.5, 5.99, 34.48], [0.08, 7.86, 34.48], [4.31, 7.86, 32.55], [2.88, 5.99, 32.55], [1.48, 5.99, 30.68], [0.07, 7.88, 30.61], [4.31, 7.9, 28.66], [2.94, 5.99, 28.8], [1.12, 6.0, 27.41], [5.55, 7.8, 26.65], [3.89, 0.38, 43.64], [2.74, 9.73, 44.27], [1.51, 9.73, 42.25], [0.08, 0.38, 42.16], [4.29, 0.38, 40.23], [2.86, 9.73, 40.27], [1.5, 9.73, 38.33], [0.08, 0.38, 38.33], [4.31, 0.38, 36.4], [2.88, 9.73, 36.4], [1.5, 9.73, 34.48], [0.08, 0.38, 34.48], [4.31, 0.38, 32.55], [2.88, 9.73, 32.55], [1.51, 9.74, 30.61], [0.05, 0.38, 30.59], [4.31, 0.38, 28.61], [2.86, 9.74, 28.66], [1.33, 9.69, 26.86], [-0.02, 0.38, 26.65]], "largest_force_eV_per_A": 0.043}, "notes_on_the_results": {"warnings": ["The joined cell has rearranged, moving an atom of O in BaWO₄ by 2.1 Å, and another search could end elsewhere."]}, "run_times": ["structure search with the learned potential PET-MAD and D3 (132 atoms): 414 s on 16 vCPUs (AMD EPYC).", "r²SCAN+rVV10 potentials and edges of a bulk crystal in our DFT code, 2 runs (2 to 12 atoms): 6 to 12 s each on 16 vCPUs (AMD EPYC).", "HSE06 band edges of a bulk crystal in our DFT code, 2 runs (2 to 12 atoms): 4 to 25 s each on 16 vCPUs (AMD EPYC, Intel Xeon).", "r²SCAN+rVV10 relaxation of a slab in our DFT code, 3 runs (60 to 132 atoms): 28 to 478 s each on 16 vCPUs (AMD EPYC, Intel Xeon).", "r²SCAN+rVV10 single point of a slab in our DFT code, 3 runs (60 to 132 atoms): 8 to 124 s each on 16 vCPUs (AMD EPYC, Intel Xeon)."]}